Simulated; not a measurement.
{"material": "amorphous Si₇₁Al₂₁Mg₈ oxide", "family": "silicate, aluminate and oxynitride glasses", "design": {"Al": 21, "Mg": 8, "Sr": 0, "La": 0, "Y": 0, "Sc": 0, "Ta": 0, "Ti": 0, "nitrogen": 0}, "nominal_atomic_percent": {"Si": 25.22, "Al": 7.46, "Mg": 2.84, "O": 64.48}, "method": "One small cell of this glass, which a learned potential quenched from the melt. r²SCAN in the DFT code relaxed the atoms without spin, in a cell whose volume the potential had set, and HSE06 was run on the result. A gap lies between a cell's highest filled and lowest empty levels at Γ, so tail and defect states count. The formation energy is from the elements' crystals and O₂ and N₂ molecules, with no correction. The quench is many orders of magnitude faster than any real melt's, and the glass has no hydrogen or pores, so a deposited film may be denser or lighter. This composition may crystallise or unmix when it is really melted.", "check_against_measurements": "None of these values has been checked against measurements.", "atoms_in_the_cell": {"Al": 6, "Mg": 2, "O": 51, "Si": 20}, "shows_crystalline_order": false, "formation_energy_ev_per_atom": -2.94, "r2scan_gap_ev": 5.212, "hse06_gap_ev": 6.316, "relaxation": {"converged": true, "steps": 16, "energy_change_ev": -0.251, "largest_force_left_ev_per_angstrom": 0.057}, "structure_from_the_learned_potential": {"cubic_cell_side_angstrom": 10.437, "positions_angstrom": {"Al": [[2.878, 5.646, 8.536], [9.426, 6.362, 7.074], [5.301, 3.248, 0.433], [8.541, 10.139, 9.861], [2.031, 3.821, 6.468], [5.178, 1.208, 6.814]], "Mg": [[1.698, 0.551, 2.67], [2.999, 5.55, 0.844]], "O": [[0.103, 0.285, 6.459], [1.554, 6.828, 3.286], [9.546, 1.027, 10.181], [5.84, 5.552, 7.434], [2.039, 8.589, 9.005], [1.926, 2.165, 5.993], [4.276, 9.395, 10.312], [9.243, 2.391, 1.943], [7.932, 7.17, 6.972], [4.329, 0.372, 5.585], [3.58, 3.61, 0.699], [1.99, 10.336, 4.577], [6.711, 10.205, 9.441], [8.83, 8.357, 2.929], [8.559, 8.735, 0.325], [7.746, 6.472, 1.39], [2.678, 8.924, 6.496], [5.518, 6.693, 2.846], [4.53, 0.786, 8.413], [1.893, 4.788, 5.022], [5.519, 3.778, 9.24], [8.621, 3.007, 4.439], [10.001, 3.629, 10.118], [1.235, 2.155, 1.042], [6.508, 9.011, 3.817], [5.94, 8.322, 7.776], [1.081, 9.341, 2.126], [10.385, 7.089, 1.266], [2.6, 7.55, 1.019], [2.046, 4.493, 2.344], [0.103, 8.139, 7.031], [8.607, 9.608, 8.035], [1.729, 5.175, 9.792], [5.696, 7.102, 5.438], [2.058, 6.532, 7.324], [7.546, 5.236, 3.679], [10.175, 4.865, 3.395], [3.964, 8.562, 4.143], [3.879, 6.723, 9.543], [5.364, 1.47, 0.461], [5.513, 2.907, 6.693], [0.883, 3.87, 7.766], [9.298, 5.262, 5.765], [6.701, 0.324, 6.785], [9.822, 5.815, 8.637], [6.073, 4.384, 1.553], [3.021, 1.935, 2.799], [8.707, 9.197, 5.369], [3.525, 4.34, 7.514], [8.225, 0.514, 3.478], [0.203, 1.425, 3.985]], "Si": [[8.862, 7.649, 1.447], [9.58, 9.46, 6.666], [8.064, 9.389, 3.882], [9.127, 1.847, 3.453], [3.249, 8.16, 10.048], [10.087, 2.295, 0.557], [0.342, 4.61, 9.075], [8.884, 4.629, 4.363], [5.189, 4.079, 7.717], [1.24, 7.794, 1.986], [6.359, 6.963, 6.892], [5.102, 0.322, 9.825], [6.879, 9.63, 7.854], [1.757, 8.075, 7.465], [5.419, 7.826, 4.029], [3.351, 9.641, 5.205], [1.292, 5.252, 3.626], [6.708, 5.634, 2.332], [2.515, 2.987, 1.757], [1.063, 1.024, 5.348]]}}, "structure_relaxed_by_dft": {"cubic_cell_side_angstrom": 10.437, "positions_angstrom": {"Al": [[2.85, 5.752, 8.534], [8.958, 5.717, 7.163], [5.241, 3.282, 0.457], [8.604, 10.045, 9.849], [2.035, 3.895, 6.445], [5.243, 1.273, 6.777]], "Mg": [[1.782, 0.541, 2.702], [2.884, 5.562, 0.871]], "O": [[10.379, 0.598, 6.393], [1.483, 6.817, 3.262], [9.718, 0.873, 10.055], [5.827, 5.599, 7.486], [2.214, 8.705, 9.064], [1.971, 2.244, 5.961], [4.399, 9.4, 10.385], [9.285, 2.218, 1.79], [7.923, 6.976, 6.741], [4.393, 0.521, 5.493], [3.528, 3.659, 0.764], [1.965, 10.364, 4.677], [6.794, 10.254, 9.417], [8.866, 8.153, 3.004], [8.507, 8.723, 0.429], [7.766, 6.385, 1.41], [2.992, 9.015, 6.579], [5.512, 6.777, 2.825], [4.643, 0.734, 8.375], [1.829, 4.845, 5.013], [5.446, 3.801, 9.262], [8.409, 2.846, 4.145], [10.106, 3.5, 10.065], [1.319, 2.038, 1.042], [6.588, 8.969, 3.952], [6.082, 8.363, 7.707], [1.033, 9.365, 2.174], [10.4, 7.099, 1.208], [2.602, 7.595, 1.067], [1.857, 4.449, 2.336], [0.381, 8.574, 7.119], [8.632, 9.596, 8.006], [1.663, 5.259, 9.762], [5.528, 7.111, 5.446], [2.097, 6.698, 7.344], [7.411, 5.226, 3.747], [10.024, 4.914, 3.541], [3.989, 8.713, 4.083], [3.882, 6.713, 9.625], [5.352, 1.504, 0.456], [5.489, 2.986, 6.701], [0.834, 4.02, 7.677], [8.962, 4.613, 5.906], [6.783, 0.413, 6.74], [9.604, 5.674, 8.721], [6.003, 4.41, 1.581], [3.04, 1.978, 2.874], [8.838, 9.158, 5.402], [3.486, 4.418, 7.537], [8.389, 0.318, 3.363], [0.257, 1.529, 3.914]], "Si": [[8.862, 7.573, 1.475], [9.686, 9.607, 6.676], [8.167, 9.262, 3.927], [9.16, 1.719, 3.311], [3.338, 8.188, 10.119], [10.214, 2.142, 0.467], [0.322, 4.598, 9.075], [8.688, 4.435, 4.344], [5.143, 4.13, 7.742], [1.209, 7.825, 1.993], [6.326, 6.979, 6.83], [5.17, 0.335, 9.826], [6.932, 9.725, 7.813], [1.927, 8.265, 7.506], [5.396, 7.878, 4.033], [3.418, 9.764, 5.213], [1.172, 5.254, 3.634], [6.659, 5.645, 2.357], [2.488, 2.981, 1.815], [1.05, 1.148, 5.328]]}}, "run_times": ["a learned potential's quench at 7 K/ps in LAMMPS, 4 melts to a run, 4 runs (400 to 402 atoms): 2,792 to 2,838 s each on 4 vCPUs (AMD EPYC).", "a learned potential's quench of 6 small cells in LAMMPS (79 atoms): 163 s on 4 vCPUs (AMD EPYC).", "r²SCAN relaxation, 6 runs (79 to 81 atoms): 22 to 120 s each on 16 vCPUs (Intel Xeon).", "r²SCAN single point, 6 runs (79 to 81 atoms): 6 to 14 s each on 16 vCPUs (Intel Xeon).", "HSE06 single point, 6 runs (79 to 81 atoms): 13 to 42 s each on 16 vCPUs (Intel Xeon)."]}